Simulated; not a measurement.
{"formula": "VSe2", "space_group": "R3m", "property": "a calculation that gave no result", "of": {"calculation": "a fit to the energies of spin orders", "settings": {"transition": "Néel"}}, "method": {"name": "a fit to the energies of spin orders, for the crystal as relaxed in r²SCAN+rVV10", "program": "The DFT code for the ground state"}, "notes": ["The remaining notes are on the crystal's structure and ground state.", "Without a U, the gap in r²SCAN+rVV10 of a compound with moments on an open d shell can be several times too narrow.", "r²SCAN+rVV10 can choose the wrong magnetic order, or give one to a crystal that really has none."], "caution": "The crystal's structure or ground state is in some doubt; see the notes after the results.", "structure": {"cell": {"a": 3.336, "c": 19.167}, "sites": [["V", "3a", 0, 0, 0], ["Se", "3a", 0, 0, 0.2509], ["Se", "3a", 0, 0, 0.416]], "relaxed_in": "r²SCAN+rVV10", "starting_structure": "a guess, made by putting other elements into another crystal's structure, and relaxing or resizing it with learned potentials"}, "ground_state": {"method": "r²SCAN+rVV10", "program": "dft", "energy_above_hull_meV_per_atom": 5, "magnetic_order": "antiferromagnetic", "kind_of_order_is_decided_in_this_method": false}, "notes_on_the_results": {"notes": ["The calculation in r²SCAN+rVV10 gave no ordering temperature. The couplings were to be fitted to the energies of collinear orders. 16 runs were made, in cells of up to 12 atoms, of which 7 are left out, for moments that changed their sizes or directions. The k-meshes have 72 to 169 points. That leaves too few to fix the couplings, so there are no values. Spins that turn over or change size with their order don't follow a Heisenberg model.", "The remaining notes are on the crystal's structure and ground state.", "The magnetic order is undecided, since the lowest states are too close to rank with confidence.", "The gap depends on the order: in r²SCAN+rVV10 and on the same k-points, another state, with a net moment of 1.0 μB per formula unit, has a gap that is 0.11 eV narrower."]}, "run_times": {"this_calculation": ["r²SCAN+rVV10 single point, 8 runs (6 atoms, spin-polarised): from 10 s (169 k-points) to 25 s (162 k-points) on 4 vCPUs (AMD EPYC), summing to 2.3 min.", "r²SCAN+rVV10 single point, 12 runs (12 atoms, spin-polarised): from 8 s (72 k-points) to 13 s (84 k-points) on 16 vCPUs (AMD EPYC), summing to 2.2 min.", "Together these used 44 vCPU-minutes."]}}